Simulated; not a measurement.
{"property": "ideal strength in uniaxial strain", "host": "TiAl", "host_structure": "L1₀", "load": "uniaxial strain normal to (1 1 0)", "series": ["Ideal strengths of L1₀ TiAl", "The ideal strength of L1₀ crystals in uniaxial strain normal to (1 1 0)"], "definition": "The crystal is stretched along z, the normal to (1 1 0), with that plane's lattice held, as in a film on a rigid substrate. Its atoms relax, and its planes may slide. The x axis is along [0 0 1]. The ideal strength is the first peak of the true stress against the engineering strain, along a path that keeps the cell's periodicity and the symmetry that the load leaves. It is an upper bound for a crystal with no defects, and real ones usually fail far below it.", "method": "r²SCAN, PBEsol and RPBE each relaxed the crystal and followed its own path, in VASP 6.6.1 (a patched build), in a cell of 2 atoms with 4,500 k-points and Methfessel–Paxton smearing of 0.2 eV. All values are from plane waves to 600 eV and the PAW datasets Ti_sv_GW and Al. Stresses were corrected for the basis's Pulay stress. An optimiser of ours relaxed whatever the load's symmetry leaves free, until what was left should change the stress by about 1% or 0.02 GPa, though a point, even the peak, can be some 6% high where the crystal is about to give way. A fall of under 2% or 0.12 GPa isn't counted as a peak. The peak is the highest calculated point, so its strain can be off by half a step, and its stress can be about 2% low. The runs had no spin, and at the highest stress a start from parallel moments found no lower state. r²SCAN's path was tested near its highest stress, and further back if it was unstable there. The test took the phonons by finite displacements (Phonopy), at the 16 wavevectors of a supercell of 32 atoms with 128 k-points, and long waves in every direction from the elastic constants under that stress. It misses instabilities at other wavevectors, and any that has healed by that strain. Wavevectors are in the conventional cell's reciprocal vectors. There is no spin–orbit coupling, zero-point motion or temperature.", "known_errors": "Values of this sort haven't been checked against measurements. In a sample of cases, a finer k-mesh with less smearing moved most peaks by under 1%, but several metals' by up to 7%. Where a curve pauses, the mesh can also decide whether that pause counts as the first peak, and so change the value severalfold. Single points in a second code, our DFT code, on the same structures gave most peak stresses within 2%, and all over 1 GPa within 6%. A metal's first slope is less certain than its peak. ", "peak_stress_GPa": {"r2SCAN": 21.0, "PBEsol": 20.3, "RPBE": 18.1}, "agreement": "The methods span 2.9 GPa, or 15% of their mean size.", "strain_at_the_peak_percent": {"r2SCAN": 30.0, "PBEsol": 24.0, "RPBE": 24.0}, "how_the_path_ends": {"r2SCAN, PBEsol and RPBE": "The stress passes through a smooth peak."}, "earlier_instability": "In r²SCAN the path becomes unstable at about 9.0% strain and 13.7 GPa, which is 65% of its highest stress, by a soft phonon at q = (0.5, 0.5, 0.5). Beyond that the crystal would leave this path. It may fail there, or turn into a less symmetric form that carries more, which wasn't followed.", "peak_stress_over_modulus_under_this_load_r2SCAN": 0.098, "unstrained_crystal": {"space_group": "P4/mmm (123)", "conventional_cell_to_which_the_indices_refer": {"r2SCAN": {"a_ang": 3.975, "c_ang": 4.062}, "PBEsol": {"a_ang": 3.955, "c_ang": 4.04}, "RPBE": {"a_ang": 4.024, "c_ang": 4.104}}, "modulus_under_this_load_from_the_elastic_constants_r2SCAN_GPa": 213, "the_same_from_a_parabola_through_the_path's_first_three_points_r2SCAN_GPa": 213, "structure_r2SCAN": {"cell_ang": [[0.0, 2.811, 0.0], [0.0, 0.0, 2.811], [4.062, 0.0, 0.0]], "atoms_ang": ["Ti 0.000 0.000 0.000", "Al 2.031 1.405 1.405"]}}, "path_r2SCAN": {"columns": ["strain_percent", "stress_GPa", "energy_meV_per_atom", "volume_change_percent", "the_Ti–Ti_bond_that_stretches_most_ang"], "rows": ["0.0 | 0.0 | 0.0 | 0.0 | 2.811", "1.2 | 2.45 | 1.5 | 1.2 | 2.845", "3.0 | 5.75 | 9.1 | 3.0 | 2.895", "6.0 | 10.2 | 33.5 | 6.0 | 2.98", "9.0 | 13.6 | 69.7 | 9.0 | 3.064", "12.0 | 16.2 | 114.8 | 12.0 | 3.148", "15.0 | 18.2 | 166.7 | 15.0 | 3.233", "18.0 | 19.5 | 223.6 | 18.0 | 3.317", "21.0 | 20.4 | 284.0 | 21.0 | 3.401", "24.0 | 20.8 | 346.2 | 24.0 | 3.486", "27.0 | 20.9 | 409.2 | 27.0 | 3.57", "30.0 | 21.0 | 472.4 | 30.0 | 3.654", "33.0 | 20.9 | 535.6 | 33.0 | 3.739", "36.0 | 20.7 | 598.3 | 36.0 | 3.823", "39.0 | 20.5 | 660.5 | 39.0 | 3.907"]}, "tests_of_stability_r2SCAN": {"columns": ["strain_percent", "lowest_phonon", "stiffness_of_the_softest_long_wave_GPa"], "rows": ["6.0 | 2.59 THz at q = (0.5, 0.5, 0.5) | 35.1", "9.0 | 0.19 THz at q = (0.5, 0.5, 0.5) | 27.3", "12.0 | 2.08i THz at q = (0.5, 0.5, 0.5) | 17.3", "21.0 | 2.90i THz at q = (0.5, 0.5, 0.5) | -5.7"]}, "path_PBEsol_strain_percent_and_stress_GPa": "0.0 0.0; 1.2 2.35; 3.0 5.54; 6.0 9.93; 9.0 13.3; 12.0 15.9; 15.0 17.9; 18.0 19.2; 21.0 20.1; 24.0 20.3; 27.0 20.3; 30.0 20.2; 33.0 20.1; 36.0 20.1; 39.0 20.0; 42.0 20.0; 45.0 19.9", "path_RPBE_strain_percent_and_stress_GPa": "0.0 0.0; 1.2 2.16; 3.0 5.07; 6.0 9.02; 9.0 12.1; 12.0 14.3; 15.0 16.0; 18.0 17.2; 21.0 17.8; 24.0 18.1; 27.0 18.1; 30.0 18.0; 33.0 17.9; 36.0 17.8; 39.0 17.7; 42.0 17.7", "at_the_highest_stress_r2SCAN": {"space_group": "Pmmm (47)", "stresses_xx_yy_zz_yz_xz_xy_GPa_tension_positive": [16.7, 11.5, 21.0, 0.0, 0.0, 0.0], "bonds_in_the_cell_with_their_lengths_unstrained_and_here_ang": ["1 Ti–Ti: 2.81 to 3.65", "1 Al–Al: 2.81 to 3.65", "8 Ti–Al: 2.84 to 3.07", "1 Ti–Ti: 2.81 to 2.81", "1 Al–Al: 2.81 to 2.81"], "structure": {"cell_ang": [[0.0, 2.811, 0.0], [0.0, 0.0, 3.654], [4.062, 0.0, 0.0]], "atoms_ang": ["Ti 0.000 0.000 0.000", "Al 2.031 1.405 1.827"]}}, "run_times": ["r²SCAN relaxation of the crystal, in VASP (2 atoms): 382 s on 16 vCPUs (AMD EPYC).", "r²SCAN relaxations along the path, in VASP (2 atoms): 1,246 s on 16 vCPUs (AMD EPYC).", "r²SCAN single point at the peak, and a trial of moments, in VASP (2 atoms): 1,653 s on 16 vCPUs (Intel Xeon).", "r²SCAN phonons and stiffness of the unstrained crystal, in VASP (32 atoms): 2,165 s on 32 vCPUs (AMD EPYC).", "r²SCAN phonons and stiffness of the strained crystal, in VASP, 4 runs (32 atoms): 3,341 to 5,431 s each on 32 vCPUs (AMD EPYC, Intel Xeon).", "PBEsol relaxation of the crystal, in VASP (2 atoms): 45 s on 16 vCPUs (AMD EPYC).", "PBEsol relaxations along the path, in VASP (2 atoms): 337 s on 16 vCPUs (AMD EPYC).", "RPBE relaxation of the crystal, in VASP (2 atoms): 51 s on 16 vCPUs (AMD EPYC).", "RPBE relaxations along the path, in VASP (2 atoms): 398 s on 16 vCPUs (AMD EPYC)."]}